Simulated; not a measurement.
{"film": "amorphous In–Sn–Zn oxide (In:Sn:Zn = 1:1:1)", "defect": "one H in an oxygen vacancy", "series": "Single H atoms in oxygen vacancies in amorphous In–Sn–Zn oxide (In:Sn:Zn = 1:1:1), from site to site", "method": "Plane-wave PAW DFT in our DFT code, at the one k-point (¼, ¼, ¼) and at the film's own fixed lattice. r²SCAN found the structures, with the middle of a smooth cutoff at 330 eV in the searches and then at 540 eV. HSE06, DD-PBE0 and HISS are single points at those structures, at 510 eV. DD-PBE0 has 1/ε∞ = 0.256 of exact exchange, by the film's calculated ε∞, and HISS is a double range-separated hybrid. An even number of electrons was relaxed without spin, and then tested for a lower magnetic state in r²SCAN, but in the hybrids only at saddles with a narrow gap. \"HSE06, relaxed\" is no single point, but has each structure converged again in HSE06. At each charge DFT relaxed starting structures about the site, and for a full shell that stayed there a learned potential proposed more. The lowest form at the site was taken, which needn't be the lowest in the cell. Where hops were searched, it then settled, step by step, into any lower minimum that it reaches with its electrons kept, either over less than 0.2 eV or, if that minimum is no hop away, by a way no higher than its lowest hop. Values are for the settled form unless they say otherwise. Only forms with the H on metal were searched, and a hydroxyl beside trapped electrons may lie lower, as one did by 1.1 eV in r²SCAN in a cell of amorphous SnO₂. Further electrons count as the defect's if a metal within 4.2 Å of the H has a good share of them, so their trap may be a new bond beside it. Some starts at −1 moved metals, an O or the H by 1 to 3 Å to make room for one, and how fast such a form arises is unknown. The learned potential followed up only the first round of those starts, and only where that gave a new or lower form. A hop moves an O or H by over 1.5 Å to another site, or changes what an H is bonded to. It keeps any trapped electrons at every minimum and saddle on its way, and in r²SCAN has a barrier back of at least 0.15 eV. Its barrier is r²SCAN's highest saddle over the start, with no zero-point energy or correction for images. Where it has several, those within 0.1 eV of that one were tested too, and some lower ones, as where its prefactor is large. Its rate adds the waiting time over any of them that lengthens the wait by a quarter or more in some method. An untested one may still be the slowest. A rate is along that one way, and counts no time in any minimum but the start. A hop's end may fall further. A single hop may be undone, so these aren't the activation energies of diffusion. Climbing-image nudged elastic bands (NEBs) ran towards the likeliest neighbouring minima. A saddle was sought at each hump, and any that converged was relaxed down both sides, until saddles, or NEBs with no hump, joined the two ends, or a few rounds had run. The lowest hops found are given, with each sort of end in turn. Rates are from harmonic transition-state theory with quantum modes and no thermal expansion, times Skodje and Truhlar's tunnelling factor for a parabolic barrier. A prefactor is one saddle's rate divided by exp(−barrier/kT), so it includes the zero-point energy, which the barrier leaves out. Every method's rate has r²SCAN's prefactor, in which any other mode within 15 cm⁻¹ of zero counts as 15. The modes are the whole cell's, at the lower cutoff. Structures and charges are r²SCAN's. A metal counts as bonded to O and to H within 2.65 and 2.45 Å for In, 2.6 and 2.35 Å for Sn and 2.5 and 2.25 Å for Zn. A bond to O is broken or made if it passes that by 0.15 Å on both sides. Coordinates are in Å from the O, the vacant site, the H or the middle of two H.", "film's_making": "The film is modelled by 6 cubic and periodic cells of 150 atoms, with no surface and no hydrogen of their own. They're fully oxidised (In at +3, Sn at +4, Zn at +2), so no cation dopes them, and they have no carriers. A learned potential cooled each from a melt, at 30 K/ps from 1,900 to 700 K, at no pressure. Its cations began mixed at random, and cells so small can't show whether they would separate. 1 more of this film's cells was dropped for beginning to crystallise. r²SCAN relaxed the cells to zero pressure, though a cube keeps a shear stress, mostly of 1 to 2 GPa, and aged them: it put a vacancy (neutral, and +2) or a proton at each O, or a hydride beside each metal atom, relaxed, undid that and relaxed again, and kept forms that were over 0.04 eV lower with no O–O or metal–metal bond. A wider search can still find lower ones. A sputtered or ALD film isn't made so, and its structure may differ.", "known_errors": "A random sample of defects was repeated, across some tens of amorphous oxides of In or Sn with various other cations. At the same structures, 55 r²SCAN barriers differed in VASP by 0.04 eV (root mean square; 5% of their mean). Against the RPA at the same structures, 227 barriers differed by 14% of their mean in r²SCAN, 8% in HSE06, 7% in DD-PBE0 and 18% in HISS (root mean squares). On average r²SCAN's were 7% lower, and HISS's 7% higher. The following tests are of the same methods in amorphous In–Ga–Zn oxides, and not in this film. At 34 sites r²SCAN's search was repeated with twice the effort and another seed. Of their 50 lowest barriers, 37 stayed within 0.05 eV. The rest moved by a median of 24%, and three several-fold, mostly as the defect began in another form. At the full cutoff and with opposite finite differences, 12 hops' r²SCAN prefactors moved by 0.08 of a decade (root mean square; 20%), but the harmonic approximation itself wasn't tested. Converged again in cells eight times as large, in r²SCAN at the lower cutoff, 61 barriers moved by 0.10 eV (root mean square; 12% of their mean), and most where the defect rearranges the film widely. Nine more had saddles whose filled level lay over r²SCAN's conduction edge or within 0.3 eV of it, and at least four of those ionised. Even with their electrons kept at the defect, the nine fell by 25% on average (17% in HSE06 at those structures), and two by over 75%.", "lab_check": "Nothing that this method gives for defects in this film has been checked against measurements. Against six measured amorphous oxides with Sn or Mg, HSE06's gaps were on average 31% too narrow, and HISS's and DD-PBE0's 12 and 15% off (root mean squares). What follows is of the same method in oxides of In, Ga and Zn alone. We found no measured barrier or rate that is known to be this defect's, so these values are unchecked. Models of films' anneals and transistors' drift that were built on like calculations have missed their tests against measurements.", "cell": {"atoms": "In20 Sn20 Zn20 O90", "side_Å": 12.37, "film's_density_g/cm³": 6.49}, "site": "cell 1, site 87 (InSn3), an O that was chosen at random, apart from its cell's others", "charges": [{"charge": "+1", "start": {"vacant_O_site_in_the_perfect_film": {"its_metals_(and_how_many_O_each_has)": "Sn at 2.15 Å (6 O), Sn at 2.22 Å (6 O), Sn at 2.24 Å (6 O), In at 2.52 Å (6 O)", "Bader_charge_e": -1.34, "electron's_potential_energy_over_the_mean_at_O_eV": -0.39}, "hydrogen_is": "H on metal", "hydrogen": [{"nearest_O_Å": 2.555, "its_metals": "Sn at 1.81 Å (5 O)", "Bader_charge_e": -0.46}]}, "search": "36 relaxations at neighbouring places, 27 NEBs and 39 saddles", "ionising": "It can give electrons to the conduction band, as it becomes a hydroxyl. In r²SCAN the lowest such way found has its top 1.02 eV over the start. That is only an upper bound, and has no rate, since the band lies well over its true edge at this k-point.", "hops": [{"hop": "from H on metal to a hydroxyl", "saddles_on_the_way": 2, "H_moves_Å": [2.67], "film's_change": {"furthest_move": "O by 0.37 Å"}, "saddle": {"its_unstable_mode_moves_most": "H", "hydrogen": [{"nearest_O_Å": 1.424, "next_O_Å": 2.66, "between_those_O_Å": 3.3, "nearest_O's_metals": "Sn at 2.04 Å (5 O), In at 2.37 Å (6 O), Sn at 2.43 Å (6 O)", "its_metals": "Sn at 1.81 Å (4 O)", "Bader_charge_e": -0.03}], "atoms_within_3.5_Å_of_the_moving_H_xyz": "H 0.00 0.00 0.00; O 0.30 0.70 1.20; Sn 0.05 -1.46 -1.07; Sn 0.12 2.50 0.25; O 1.37 -2.27 0.25; Sn -1.58 -0.43 2.23; O -1.51 -2.16 0.97; In 1.66 -1.07 2.00; O 0.97 -0.61 -2.67; Zn -2.61 0.83 -0.98; O -2.21 -1.17 -1.55; O -1.53 2.43 -0.87; O -2.85 0.71 1.16; O 1.42 2.52 -1.31; O 3.23 0.85 -0.53; Sn 2.28 0.95 -2.38; O -0.09 -1.47 3.13", "imaginary_wavenumber_cm⁻¹": 830}, "end": {"hydrogen_is": "a hydroxyl", "hydrogen": [{"nearest_O_Å": 1.052, "next_O_Å": 1.48, "between_those_O_Å": 2.52, "nearest_O's_metals": "Sn at 2.08 Å (5 O), In at 2.33 Å (6 O), In at 2.51 Å (6 O)", "Bader_charge_e": 0.62}], "trapped_electrons": {"of_the_highest_filled_level": "Sn with 4 O has 24% (and gains 0.81 e)"}}, "end_over_the_start_eV": {"r²SCAN": -0.28, "HSE06": -0.29, "DD-PBE0": -0.26, "HISS": -0.02, "HSE06, relaxed": -0.34}, "barrier_eV": {"r²SCAN": 0.87, "HSE06": 0.93, "DD-PBE0": 0.96, "HISS": 1.16, "HSE06, relaxed": 0.92}, "barrier's_range_across_methods": {"eV": 0.29, "percent_of_their_mean": 30}, "zero-point_change_eV": -0.07, "rates": {"100 °C": {"prefactor_THz": 75.0, "log10_of_the_rate_per_second": {"r²SCAN": 2.1, "HSE06": 1.3, "DD-PBE0": 1.0, "HISS": -1.8, "HSE06, relaxed": 1.4}, "range_in_decades": 3.9, "H's_rate_over_D's": 2.0}, "250 °C": {"prefactor_THz": 43.0, "log10_of_the_rate_per_second": {"r²SCAN": 5.3, "HSE06": 4.7, "DD-PBE0": 4.4, "HISS": 2.5, "HSE06, relaxed": 4.7}, "range_in_decades": 2.8, "H's_rate_over_D's": 1.6}, "400 °C": {"prefactor_THz": 34.0, "log10_of_the_rate_per_second": {"r²SCAN": 7.0, "HSE06": 6.6, "DD-PBE0": 6.4, "HISS": 4.9, "HSE06, relaxed": 6.6}, "range_in_decades": 2.2, "H's_rate_over_D's": 1.5}}, "notes": ["At the end, in r²SCAN, the highest filled level lies over the conduction edge or within 0.3 eV of it, so in a larger cell the band may take its electrons."]}, {"hop": "from H on metal to a hydroxyl", "saddles_on_the_way": 2, "H_moves_Å": [2.22], "film's_change": {"furthest_move": "O by 1.40 Å", "move_over_0.5_Å": "2 O", "bonds_broken": "1 In–O and 1 Sn–O", "bonds_made": "2 Sn–O"}, "saddle": {"its_unstable_mode_moves_most": "H", "hydrogen": [{"nearest_O_Å": 1.492, "its_metals": "Sn at 1.74 Å (3 O)", "Bader_charge_e": -0.03}], "atoms_within_3.5_Å_of_the_moving_H_xyz": "H 0.00 0.00 0.00; O -1.44 -0.21 -0.31; Sn 1.59 -0.66 0.21; Zn -1.53 1.84 0.26; O -0.18 -1.35 2.24; Sn -1.76 -1.78 0.98; In -1.13 -0.47 -2.49; O 2.50 0.21 -1.36; O -0.07 1.31 -2.55; O 1.34 -2.52 -0.62; O 1.53 1.30 2.32; O -0.21 3.24 0.41; O -1.57 1.55 2.47; Sn -0.20 0.42 3.45; O 2.87 -1.32 1.50", "imaginary_wavenumber_cm⁻¹": 514}, "end": {"hydrogen_is": "a hydroxyl", "hydrogen": [{"nearest_O_Å": 0.995, "next_O_Å": 2.7, "between_those_O_Å": 3.0, "nearest_O's_metals": "Sn at 2.16 Å (6 O), In at 2.33 Å (6 O), Zn at 2.44 Å (5 O)", "Bader_charge_e": 0.47}], "trapped_electrons": {"of_the_highest_filled_level": "Sn with 3 O has 22% (and gains 0.93 e)"}}, "end_over_the_start_eV": {"r²SCAN": 0.54, "HSE06": 0.56, "DD-PBE0": 0.58, "HISS": 0.82}, "barrier_eV": {"r²SCAN": 1.06, "HSE06": 1.08, "DD-PBE0": 1.1, "HISS": 1.25, "HSE06, relaxed": 1.08}, "barrier's_range_across_methods": {"eV": 0.19, "percent_of_their_mean": 17}, "zero-point_change_eV": -0.04, "rates": {"100 °C": {"prefactor_THz": 100.0, "log10_of_the_rate_per_second": {"r²SCAN": -0.2, "HSE06": -0.6, "DD-PBE0": -0.8, "HISS": -2.9, "HSE06, relaxed": -0.6}, "range_in_decades": 2.6, "H's_rate_over_D's": 1.4}, "250 °C": {"prefactor_THz": 84.0, "log10_of_the_rate_per_second": {"r²SCAN": 3.7, "HSE06": 3.5, "DD-PBE0": 3.3, "HISS": 1.9, "HSE06, relaxed": 3.5}, "range_in_decades": 1.9, "H's_rate_over_D's": 1.3}, "400 °C": {"prefactor_THz": 76.0, "log10_of_the_rate_per_second": {"r²SCAN": 6.0, "HSE06": 5.8, "DD-PBE0": 5.7, "HISS": 4.5, "HSE06, relaxed": 5.8}, "range_in_decades": 1.5, "H's_rate_over_D's": 1.3}}, "notes": ["At the end, in r²SCAN, the highest filled level lies over the conduction edge or within 0.3 eV of it, so in a larger cell the band may take its electrons.", "At the end, relaxing in HSE06 led to another structure, with a move of 0.7 Å, so that has no value."]}, {"hop": "from H on metal to a hydroxyl", "saddles_on_the_way": 1, "H_moves_Å": [3.07], "film's_change": {"furthest_move": "O by 0.64 Å", "move_over_0.5_Å": "1 O", "bonds_broken": "1 In–O and 1 Zn–O"}, "saddle": {"its_unstable_mode_moves_most": "H", "hydrogen": [{"nearest_O_Å": 1.499, "its_metals": "Sn at 1.86 Å (4 O)", "Bader_charge_e": -0.05}], "atoms_within_3.5_Å_of_the_moving_H_xyz": "H 0.00 0.00 0.00; O 0.70 1.24 -0.46; Sn -0.10 -1.85 -0.19; Sn 0.13 1.97 1.31; O 0.98 -1.30 -1.86; O -1.72 1.99 0.48; Sn 2.21 0.34 -1.48; Zn -2.73 0.43 -0.12; O 1.12 0.74 2.51; O -2.33 -1.66 -0.65; O 1.14 -2.67 1.17; O 3.17 0.43 0.34; O -1.54 -0.04 -2.98", "imaginary_wavenumber_cm⁻¹": 1034}, "end": {"hydrogen_is": "a hydroxyl", "hydrogen": [{"nearest_O_Å": 0.971, "next_O_Å": 2.2, "between_those_O_Å": 2.62, "nearest_O's_metals": "Sn at 2.10 Å (5 O), Sn at 2.12 Å (6 O)", "Bader_charge_e": 0.61}], "trapped_electrons": {"of_the_highest_filled_level": "Sn with 4 O has 26% (and gains 0.86 e)"}}, "end_over_the_start_eV": {"r²SCAN": -0.25, "HSE06": -0.3, "DD-PBE0": -0.27, "HISS": -0.12, "HSE06, relaxed": -0.33}, "barrier_eV": {"r²SCAN": 1.35, "HSE06": 1.38, "DD-PBE0": 1.4, "HISS": 1.56, "HSE06, relaxed": 1.37}, "barrier's_range_across_methods": {"eV": 0.21, "percent_of_their_mean": 15}, "zero-point_change_eV": -0.05, "rates": {"100 °C": {"prefactor_THz": 80.0, "log10_of_the_rate_per_second": {"r²SCAN": -4.4, "HSE06": -4.7, "DD-PBE0": -5.0, "HISS": -7.2, "HSE06, relaxed": -4.6}, "range_in_decades": 2.8, "H's_rate_over_D's": 2.4}, "250 °C": {"prefactor_THz": 43.0, "log10_of_the_rate_per_second": {"r²SCAN": 0.6, "HSE06": 0.4, "DD-PBE0": 0.2, "HISS": -1.4, "HSE06, relaxed": 0.5}, "range_in_decades": 2.0, "H's_rate_over_D's": 1.8}, "400 °C": {"prefactor_THz": 34.0, "log10_of_the_rate_per_second": {"r²SCAN": 3.4, "HSE06": 3.2, "DD-PBE0": 3.1, "HISS": 1.8, "HSE06, relaxed": 3.3}, "range_in_decades": 1.6, "H's_rate_over_D's": 1.6}}, "notes": ["At the end, in r²SCAN, the highest filled level lies over the conduction edge or within 0.3 eV of it, so in a larger cell the band may take its electrons."]}]}], "note_on_the_runs": "A run of rough relaxations has up to four, with the time of all and the steps of the longest.", "run_times": ["rough r²SCAN relaxations of a search, in our DFT code, 9 runs (150 atoms): 527 to 2,005 s each on 4 vCPUs (AMD EPYC, Intel Xeon).", "rough r²SCAN bands, with their saddles and descents, in our DFT code, 27 runs (150 atoms): 402 to 10,909 s each on 4 vCPUs (AMD EPYC, Intel Xeon).", "r²SCAN saddle search and single point, in our DFT code, 4 runs (150 atoms): 196 to 514 s each on 8 vCPUs (AMD EPYC, Intel Xeon).", "single points in HSE06, DD-PBE0, HISS, with the search for lower states, in our DFT code, 6 runs (150 atoms): 41 to 94 s each on one H100.", "HSE06 saddle search and single point, in our DFT code, 3 runs (150 atoms): 30 to 59 s each on one H100.", "r²SCAN relaxation and single point, in our DFT code, 3 runs (150 atoms): 152 to 468 s each on 8 vCPUs (AMD EPYC, Intel Xeon).", "HSE06 relaxation and single point, in our DFT code, 3 runs (150 atoms): 24 to 28 s each on one H100.", "the whole cell's rough r²SCAN force constants, by finite differences, in our DFT code, 4 runs (150 atoms): 143 to 178 s each on one H100."]}